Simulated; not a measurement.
{"property": "migration barrier, by several methods", "host": "Ga2O3", "host_structure": "β-phase", "defect": "vacancy of O", "charge": 2, "unpaired_electrons": 0, "definition": "One hop of an atom of O into the fully charged vacancy, over the second shortest distance between two sites of that element (in r²SCAN's perfect crystal, 2.65 Å), counted from the lower of its two ends. It had one elastic band, and no other path or form was sought, so it needn't be the barrier to long-range diffusion. That charge needn't be the stable one. This hop joins two 4-fold coordinated sites. That element also has another sort of site, where the vacancy's energy isn't compared here.", "in_every_method": "The structures are r²SCAN's, in fixed supercells on the host's r²SCAN lattice, and the other methods' values are at those. A method shares the doubts of those that it builds on. There is no zero-point, thermal or spin–orbit term, and the two functionals have no added dispersion term. The supercells have no spin polarisation. A charged cell has a uniform background, and no correction, which would nearly cancel in a barrier.", "check_against_measurements": "The measured barriers were in cubic halides, LiH, MgO and SrTiO₃, and all but one were under 1 eV, so they say little of other oxides, nitrides or higher charges, whose errors may be several times as large.", "methods": [{"method": "r²SCAN", "program": "dft", "how": "Plane-wave PAW DFT at 520 eV, in 240 sites. The structures were relaxed with one mean-value k-point, and the value is from single points with 2×2×2 k-points.", "known_error": "It missed 18 measured barriers of vacancies in simple salts and oxides by 0.10 eV on average (at worst 0.34 too low).", "barrier_eV": 1.78, "energies_of_the_band's_images_as_relaxed_eV": [0.0, 0.77, 1.29, 1.78, 1.29, 0.77, 0.0]}, {"method": "HSE06", "program": "dft", "how": "r²SCAN's value, plus the change from r²SCAN to HSE06 in self-consistent single points, in 90 sites at 520 eV with 2×2×2 k-points.", "known_error": "It missed 18 measured barriers of vacancies in simple salts and oxides by 0.12 eV on average (at worst 0.38 too low).", "barrier_eV": 1.66}, {"method": "RPA+ on r²SCAN's orbitals", "program": "dft", "how": "r²SCAN's value, plus the change from r²SCAN to exact exchange with random-phase correlation and a local short-range correction, evaluated once on r²SCAN's orbitals. That is for the whole cell of 90 sites at 500 eV, without the cores' correlation, at the one k-point (½, ½, 0).", "known_error": "It missed 18 measured barriers of vacancies in simple salts and oxides by 0.09 eV on average (at worst 0.33 too low). Another k-point moved its change by up to 0.24 eV in a test with a small gap, and by 0.03 or less in four others.", "barrier_eV": 1.82, "each_run_with_its_scf": ["22.6 minutes on 32 vCPUs, with 23 GiB", "22.5 minutes on 32 vCPUs, with 24 GiB"]}, {"method": "RPA+ on HSE06's orbitals", "program": "dft", "how": "HSE06's value, plus the change from HSE06 to exact exchange with random-phase correlation and a local short-range correction, evaluated once on HSE06's orbitals. That is for the whole cell of 90 sites at 500 eV, without the cores' correlation, at the one k-point (½, ½, 0).", "known_error": "It missed 18 measured barriers of vacancies in simple salts and oxides by 0.09 eV on average (at worst 0.34 too low). Other k-points moved its change by up to 0.05 eV in five hops in Si and Ge.", "barrier_eV": 1.8, "each_run_with_its_scf": ["28.0 minutes on 32 vCPUs, with 33 GiB", "26.3 minutes on 32 vCPUs, with 33 GiB"]}, {"method": "CCSD(T) embedded in RPA+", "program": "dft", "how": "The value in RPA+ on HSE06's orbitals, plus the change when coupled cluster with singles, doubles and perturbative triples replaces it for 62 electrons on and around 4 O and 3 Ga, in the same cell and at the same k-point. It keeps about 8 to 11 virtual natural orbitals for each occupied one, with an MP2 correction for more. The rest of the crystal stays in RPA+.", "known_error": "It missed 18 measured barriers of vacancies in simple salts and oxides by 0.09 eV on average (at worst 0.34 too low). A larger region or more virtual orbitals moved it by up to 0.03 eV in five simple closed-shell hops.", "barrier_eV": 1.77, "each_run_with_its_scf_and_rpa": ["59.4 minutes on 32 vCPUs, with 43 GiB", "66.1 minutes on 32 vCPUs, with 43 GiB"]}], "warnings_in_those_runs": {"correlation_precision": "With these settings, the correlated method runs partly below double precision."}, "structures": {"about": "r²SCAN's places in the smaller cell, in Å, of the atoms near the change, at the minimum and then at the saddle, where like atoms are paired by nearness. A star marks CCSD(T)'s region.", "unit_cell_ang": [[0.0, 3.039, 0.0], [-1.386, 0.0, 5.64], [6.127, -1.519, 0.0]], "supercell_ang": [[0.0, -9.117, 0.0], [7.513, -4.558, -5.64], [10.869, 0.0, 5.64]], "atoms": ["O* 0.00 0.00 0.00 → 0.95 -0.67 -0.36", "Ga* -1.40 0.07 1.31 → -2.21 0.05 1.79", "Ga* 1.77 0.22 0.85 → 1.83 0.06 0.97", "Ga* -0.11 -1.43 -1.45 → 0.08 -1.40 -1.70", "O* -0.92 0.08 3.08 → -1.00 0.10 3.13", "O* -2.40 -1.43 0.99 → -2.40 -1.49 0.89", "O* -2.38 1.60 1.01 → -2.39 1.63 0.93", "O -4.66 0.10 1.84 → -4.29 0.10 1.86", "Ga 0.13 1.60 -1.45 → 0.24 1.70 -1.61", "O 1.51 -1.43 1.78 → 1.47 -1.51 2.00", "O 0.47 0.04 -2.54 → 0.44 0.17 -2.72", "O 1.97 1.58 -0.68 → 1.97 1.74 -0.77", "O 0.00 -2.86 0.00 → -0.07 -3.09 0.06", "O -3.24 -1.43 3.91 → -3.20 -1.39 3.87", "Ga 1.77 -3.09 0.85 → 1.67 -3.04 0.89", "Ga -4.23 0.10 3.62 → -4.29 0.11 3.73", "O -3.21 1.57 4.01 → -3.22 1.58 3.99", "Ga -4.32 -1.43 0.70 → -4.32 -1.50 0.62", "O 1.36 1.69 1.92 → 1.38 1.61 1.89", "Ga -4.32 1.59 0.62 → -4.31 1.64 0.56", "O -1.78 1.59 -1.72 → -1.70 1.61 -1.72", "O -1.93 -1.43 -1.75 → -1.79 -1.43 -1.77", "Ga -1.40 -2.93 1.31 → -1.40 -2.97 1.32", "Ga -1.32 -1.43 4.24 → -1.30 -1.44 4.29", "Ga -1.35 3.13 1.18 → -1.32 3.10 1.19", "Ga -1.29 1.54 4.31 → -1.29 1.57 4.36", "O -0.03 3.13 -0.06 → -0.04 3.09 -0.07", "O 3.66 0.10 1.01 → 3.70 0.08 1.05", "O -4.16 0.10 -0.72 → -4.12 0.09 -0.75", "O 0.47 -2.90 -2.54 → 0.53 -2.95 -2.61"]}, "run_times": ["r²SCAN relaxation of the crystal, in the DFT code (10 atoms): 24 s on 16 vCPUs (AMD EPYC).", "r²SCAN relaxation, in the DFT code, 4 runs (89 to 239 atoms): 20 to 99 s each on 16 vCPUs (AMD EPYC).", "r²SCAN elastic band, in the DFT code, 2 runs (89 to 239 atoms): 93 to 315 s each on 32 vCPUs (AMD EPYC, Intel Xeon).", "r²SCAN single point, in the DFT code, 4 runs (89 to 239 atoms): 19 to 136 s each on 16 vCPUs (AMD EPYC).", "HSE06 single point, in the DFT code, 2 runs (89 atoms): 107 to 126 s each on 16 vCPUs (AMD EPYC).", "RPA+ single point on r²SCAN's orbitals, in the DFT code, 2 runs (89 atoms): 1,349 to 1,357 s each on 32 vCPUs (AMD EPYC).", "RPA+ single point on HSE06's orbitals, in the DFT code, 2 runs (89 atoms): 1,581 to 1,682 s each on 32 vCPUs (AMD EPYC).", "CCSD(T) within RPA+ single point on HSE06's orbitals, in the DFT code, 2 runs (89 atoms): 3,567 to 3,965 s each on 32 vCPUs (AMD EPYC)."]}